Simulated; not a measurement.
{"material": "Im-3m Ta(110) on P2₁/c LaVO₄(010)", "family": "metals on semiconductors and insulators", "design": {"substrate": "LaVO4", "film": "Ta", "fit": 1}, "method": "One abrupt interface between two stoichiometric slabs in vacuum, at 0 K, with the film strained to the substrate. Indices are on the axes of each space group's standard setting. Each crystal was relaxed beforehand in r²SCAN+rVV10 in VASP. The learned potential PET-MAD ranked its faces and endings, and with D3 chose the arrangement, and but for magnetic metals and some other magnets set the film's thinning and inner displacements and each slab's far face, which DFT holds as they are. r²SCAN+rVV10 in our DFT code (PAW, 480 eV, dipole correction) relaxed up to 6 Å on each side of the interface, and the same atoms of each slab alone, for up to three pairs of endings. The values are those of the pair with the highest work of separation less the cost of its two cuts, which is the potential's less what the bare slabs gain in DFT. Band edges are those of the unstrained bulk crystals in HSE06, plus any spin–orbit shift from r²SCAN in VASP, lined up by the atoms' potentials in each slab's middle, and followed to the interface along any field there.", "check_against_measurements": {"summary": "The barriers were compared with published measurements on 249 pairs, whatever face was measured and with a pair's two barriers related by its measured gap, and were 0.45 eV off for electrons and 0.53 for holes (root mean square), with the largest misses on wide gaps. Their differences between two substrates under one metal beat predicting none, though for electrons only narrowly without the gaps of over 5 eV, but those between two metals on one substrate didn't: they were 0.44 eV off against 0.38, though 70% of those measured at 0.2 eV or more had the right sign. The works were compared with those of 62 pairs, mostly from liquid drops on ceramics or glass and then raised by 28% (the median by which the solid metals' calculated surface energies exceed their liquids' measured surface tensions), and were 0.76 J/m² too high on average, most of all on nitrides, SiC and diamond, and their differences were worse than predicting none (1.04 against 0.54 J/m²). The dipole is unchecked. Where two metals' barriers were calculated to differ by 0.65 eV or more, the measured difference was typically a third of that, so a ranking of metals is the calculation's, and may not hold in real contacts. The 25 electron barriers that were calculated at 0.6 eV or less, with 1.5 eV or more for holes, were 0.5 eV too low on average. About a fifth of the library was added after this comparison: most of its magnets, ordered alloys and semimetals, every crystal of over 24 atoms, and those with Pr, Nd or a noble gas. Eleven electron barriers with those metals, seven of them Cr's, were then 0.77 eV off, or 0.43 without Cr on BN, which was 2.2 eV too low. Three more were stopped unfinished.", "properties": {"electron barrier": {"bar": "missed, with an error in a change of substrate of 0.63 eV, against a bar of 0.40 and 1.31 for predicting no change", "least_change_taken_as_resolved": "0.65 eV"}, "hole barrier": {"bar": "missed, with an error in a change of substrate of 0.80 eV, against a bar of 0.40 and 1.71 for predicting no change", "least_change_taken_as_resolved": "0.8 eV"}}, "failed": {"a barrier's change between two metals on one substrate": "an error of 0.44 eV, against a bar of 0.40 and 0.38 for predicting no change", "work of separation": "an error in a change of 1.04 J/m², against a bar of 0.45 and 0.54 for predicting no change"}}, "known_limit": "An outer plane is only partly filled on LaVO₄(010) (which keeps O of a plane of O₂). Such a face's bare levels may be far from a real surface's, and so may the line-up where the crystals hardly bond. Against measurements of liquid metals on crystals with a gap, this method's works of separation did worse than predicting no change. They are those of ideal, clean faces, and can be many times the measured ones, above all on diamond, SiC and nitrides.", "warnings": ["Nothing tests whether the two crystals would react, or whether this interface could be grown. Other faces, endings or oxygen contents can give very different values."], "substrate": {"formula": "LaVO4", "space_group": "P2_1/c", "lattice_lengths_A": [6.707, 7.258, 8.361], "face": "(010)", "cells_in_the_ending": 1, "outer_planes_before_relaxing": "O, O at 0.8 Å, LaVO at 1.2 Å, O at 1.6 Å", "hse06_gap_eV": 5.12, "r2scan_rvv10_gap_without_spin_orbit_coupling_eV": 3.9, "spin_orbit_coupling_included": true, "bare_ionisation_energy_eV": 8.26, "bare_electron_affinity_eV": 3.14}, "film": {"formula": "Ta", "space_group": "Im-3m", "lattice_lengths_A": [3.294, 3.294, 3.294], "face": "(110)", "cells_in_the_ending": 1, "outer_planes_before_relaxing": "Ta, Ta at 2.3 Å", "note": "The lattice lengths are the unstrained crystal's, and the bare levels the strained film's.", "bare_work_function_eV": 4.97}, "fit": "6 cells of Ta(110) on 1 of LaVO₄(010), with [001] along [100], in 45.5 Å² and 90 atoms; the film is strained by +2.0% and −3.2% in the plane and +0.5% along its normal", "values": {"electron_barrier_eV": 0.64, "hole_barrier_eV": 4.48, "work_of_separation_J_per_m2": 2.22, "shortest_distance_across_A": 2.12, "interface_dipole_eV": 1.19}, "standard_errors": {}, "definitions": {"electron_barrier_eV": "The substrate's conduction edge less the Fermi level.", "hole_barrier_eV": "The Fermi level less the substrate's valence edge.", "work_of_separation_J_per_m2": "The energy to part the interface into two relaxed slabs, with the film still strained.", "shortest_distance_across_A": "The shortest distance between an atom of the substrate and one of the film.", "interface_dipole_eV": "How far joining raises the film's levels against the substrate's, from where a common vacuum level puts them."}, "search": ["the learned potential PET-MAD, with D3's dispersion, relaxed 32 placings, and has a work of separation of 2.35 J/m² for this one", "LaVO₄ ends, before relaxing and in one cell of its face, in O, O at 0.8 Å, LaVO at 1.2 Å, O at 1.6 Å"], "other_endings": [], "bonding": "shortest distance across 2.12 Å (Ta–O, the film's atom first); contacts within 1.17 times their covalent radii and 0.7 Å of both atoms' shortest: Ta–O 19.8 per nm² at 2.12–2.36 Å, Ta–V 2.2 per nm² at 2.60 Å", "structure": {"cell_A": [[6.707, 0.0, 0.0], [-1.813, 6.779, 0.0], [0.0, 0.0, 43.2]], "symbols": "O O O La V O O V La O O O O O O La V O O V La O O O O O O La V O O V La O O O O O O La V O O V La O O O O O O La V O O V La O O O Ta Ta Ta Ta Ta Ta Ta Ta Ta Ta Ta Ta Ta Ta Ta Ta Ta Ta Ta Ta Ta Ta Ta Ta Ta Ta Ta Ta Ta Ta", "substrate_atoms": 60, "positions_from_the_learned_potential_A": [[4.45, 5.15, 7.45], [0.22, 6.56, 8.02], [2.45, 2.8, 8.68], [2.39, 5.33, 8.59], [-0.91, 5.4, 8.48], [0.14, 4.06, 8.75], [4.66, 0.9, 9.09], [3.54, 2.06, 9.74], [0.22, 1.87, 9.84], [5.06, 6.03, 9.92], [4.63, 3.22, 10.31], [2.43, 5.22, 10.98], [2.47, 1.5, 10.97], [0.29, 3.5, 11.7], [-0.17, 0.8, 12.11], [4.69, 4.91, 12.09], [1.3, 4.76, 12.2], [0.19, 5.95, 12.64], [4.48, 2.6, 13.0], [5.57, 1.35, 13.41], [2.26, 1.51, 13.47], [2.26, 4.16, 13.48], [4.49, 0.11, 13.83], [4.87, 5.04, 14.59], [0.03, 1.73, 14.62], [0.4, 6.67, 15.38], [2.63, 2.62, 15.73], [2.64, 5.27, 15.74], [-0.68, 5.43, 15.8], [0.42, 4.18, 16.21], [4.68, 0.79, 16.63], [3.58, 2.04, 17.04], [0.19, 1.88, 17.1], [5.08, 6.01, 17.11], [4.66, 3.28, 17.46], [2.47, 5.12, 18.22], [2.42, 1.66, 18.25], [0.24, 3.5, 19.01], [-0.18, 0.77, 19.36], [4.7, 4.9, 19.37], [1.31, 4.74, 19.43], [0.24, 5.99, 19.86], [4.42, 2.6, 20.11], [5.6, 1.48, 20.6], [2.3, 1.52, 20.68], [2.3, 4.22, 20.74], [4.6, 0.3, 21.33], [4.87, 4.79, 22.12], [0.09, 2.16, 21.64], [0.12, 6.67, 22.66], [2.65, 2.65, 23.08], [2.63, 5.27, 23.03], [-0.72, 5.32, 23.32], [0.62, 4.35, 24.18], [4.67, 0.55, 24.37], [3.61, 2.11, 24.44], [0.4, 1.79, 23.9], [5.01, 5.88, 24.72], [5.11, 3.11, 24.91], [2.31, 0.82, 25.25], [2.46, 2.24, 35.75], [0.78, 2.24, 33.53], [2.46, 2.24, 31.16], [0.78, 2.24, 28.93], [2.39, 2.3, 26.74], [0.73, 4.5, 35.75], [-0.94, 4.5, 33.53], [0.74, 4.5, 31.16], [-0.95, 4.51, 28.72], [0.88, 4.46, 26.25], [-0.99, 6.76, 35.75], [4.05, 6.76, 33.53], [-0.98, 6.76, 31.16], [4.04, 6.74, 28.79], [-0.94, 6.72, 26.54], [5.81, 2.24, 35.75], [4.14, 2.24, 33.53], [5.81, 2.24, 31.16], [4.14, 2.24, 28.89], [5.82, 2.25, 26.75], [4.09, 4.5, 35.75], [2.41, 4.5, 33.53], [4.09, 4.5, 31.16], [2.44, 4.52, 28.78], [4.1, 4.47, 26.3], [2.37, 6.76, 35.75], [0.69, 6.76, 33.53], [2.37, 6.76, 31.16], [0.71, 6.73, 28.83], [4.17, 0.01, 26.33]], "relaxed_positions_A": [[4.45, 5.15, 7.45], [0.22, 6.56, 8.02], [2.45, 2.8, 8.68], [2.39, 5.33, 8.59], [-0.91, 5.4, 8.48], [0.14, 4.06, 8.75], [4.66, 0.9, 9.09], [3.54, 2.06, 9.74], [0.22, 1.87, 9.84], [5.06, 6.03, 9.92], [4.63, 3.22, 10.31], [2.43, 5.22, 10.98], [2.47, 1.5, 10.97], [0.29, 3.5, 11.7], [-0.17, 0.8, 12.11], [4.69, 4.91, 12.09], [1.3, 4.76, 12.2], [0.19, 5.95, 12.64], [4.48, 2.6, 13.0], [5.57, 1.35, 13.41], [2.26, 1.51, 13.47], [2.26, 4.16, 13.48], [4.49, 0.11, 13.83], [4.87, 5.04, 14.59], [0.03, 1.73, 14.62], [0.4, 6.67, 15.38], [2.63, 2.62, 15.73], [2.64, 5.27, 15.74], [-0.68, 5.43, 15.8], [0.42, 4.18, 16.21], [4.68, 0.79, 16.63], [3.58, 2.04, 17.04], [0.19, 1.88, 17.1], [5.08, 6.01, 17.11], [4.66, 3.28, 17.46], [2.47, 5.12, 18.22], [2.42, 1.66, 18.25], [0.24, 3.5, 19.01], [-0.18, 0.77, 19.36], [4.7, 4.9, 19.37], [1.31, 4.74, 19.43], [0.24, 5.99, 19.85], [4.41, 2.61, 20.1], [5.6, 1.5, 20.6], [2.33, 1.52, 20.75], [2.28, 4.24, 20.75], [4.61, 0.31, 21.33], [4.85, 4.82, 22.1], [0.09, 2.18, 21.63], [0.15, 6.65, 22.63], [2.66, 2.65, 23.08], [2.62, 5.28, 23.05], [-0.73, 5.33, 23.31], [0.61, 4.39, 24.18], [4.7, 0.55, 24.38], [3.66, 2.09, 24.45], [0.46, 1.8, 23.9], [5.02, 5.82, 24.75], [5.11, 3.13, 24.89], [2.3, 0.8, 25.22], [2.48, 2.21, 35.75], [0.8, 2.21, 33.54], [2.48, 2.21, 31.17], [0.8, 2.22, 28.92], [2.42, 2.31, 26.72], [0.75, 4.47, 35.75], [-0.92, 4.47, 33.54], [0.76, 4.47, 31.17], [-0.92, 4.5, 28.77], [0.88, 4.48, 26.28], [-0.97, 6.73, 35.75], [4.07, 6.73, 33.54], [-0.96, 6.73, 31.17], [4.05, 6.72, 28.8], [-0.93, 6.73, 26.55], [5.83, 2.21, 35.75], [4.16, 2.21, 33.54], [5.83, 2.21, 31.17], [4.16, 2.23, 28.89], [5.82, 2.26, 26.71], [4.11, 4.47, 35.75], [2.43, 4.47, 33.54], [4.11, 4.47, 31.17], [2.44, 4.5, 28.81], [4.09, 4.5, 26.35], [2.39, 6.73, 35.75], [0.71, 6.73, 33.54], [2.39, 6.73, 31.17], [0.73, 6.73, 28.85], [4.19, -0.01, 26.38]], "largest_force_eV_per_A": 0.054}, "run_times": ["structure search with the learned potential PET-MAD and D3 (90 atoms): 188 s on 16 vCPUs (AMD EPYC).", "r²SCAN+rVV10 potentials and edges of a bulk crystal in our DFT code (24 atoms): 20 s on 16 vCPUs (AMD EPYC).", "HSE06 band edges of a bulk crystal in our DFT code (24 atoms): 9 s on 60 vCPUs (AMD EPYC).", "r²SCAN+rVV10 relaxation of a slab in our DFT code, 3 runs (30 to 90 atoms): 51 to 335 s each on 16 vCPUs (AMD EPYC, Intel Xeon).", "r²SCAN+rVV10 single point of a slab in our DFT code, 3 runs (30 to 90 atoms): 56 to 311 s each on 16 vCPUs (AMD EPYC, Intel Xeon)."]}